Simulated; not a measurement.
{"material": "P-3m1 CaMg₂Sb₂(0001) on Fd-3m MgAl₂O₄(100)", "family": "junctions of semiconductors and insulators", "design": {"substrate": "MgAl2O4", "film": "CaMg2Sb2", "fit": 1}, "method": "One abrupt interface between two stoichiometric slabs in vacuum, at 0 K, with the film strained to the substrate. Indices are on the axes of each space group's standard setting. Each crystal was relaxed beforehand in r²SCAN+rVV10 in VASP. The learned potential PET-MAD ranked its faces and endings, and with D3 chose the arrangement, and but for magnetic metals and some other magnets set the film's thinning and inner displacements and each slab's far face, which DFT holds as they are. r²SCAN+rVV10 in our DFT code (PAW, 480 eV, dipole correction) relaxed up to 6 Å on each side of the interface, and the same atoms of each slab alone, for up to three pairs of endings. The values are those of the pair with the highest work of separation less the cost of its two cuts, which is the potential's less what the bare slabs gain in DFT. That pair's bare substrate is then looked up in a table, made once beforehand, of the slabs that this library's calculations relaxed for the same cut of that face. The lowest in the same cell and on the same k-mesh is taken, unless one on another mesh, or in a smaller cell that tiles this one, is clearly lower. Any with more paired anions is passed over. The table's slab is run as it stands, in this cell and on this k-mesh, and here it's 0.79 J/m² lower than the search's own. So the work of separation, the substrate's bare levels and the dipole are that slab's. The bare film is the search's own, and may not be its lowest. The field that carries the joined cell's band edges to the interface is still fitted with the search's own slab. Band edges are those of the unstrained bulk crystals in HSE06, plus any spin–orbit shift, lined up by the atoms' potentials in each slab's middle, and followed to the interface along any field there. The spin–orbit shifts of CaMg₂Sb₂ are from r²SCAN in VASP.", "check_against_measurements": {"summary": "The valence offsets were compared with published measurements on 103 pairs, whatever face was measured, and the conduction offsets on 40, many of them derived from measured gaps. They were 0.91 and 0.93 eV off (root mean square). Half of the valence offsets were within 0.38 eV, but 19 missed by over 1 eV, and the worst by 3.9 eV. Sorted afterwards, those with a face that is said to be made neutral by a partly filled plane, or with a warning of a field, did no better than predicting no change, and those with a gap of over 6 eV were about 1.2 eV off. The work and the dipole are unchecked. About a fifth of the library was added after this comparison: most of its magnets, ordered alloys and semimetals, every crystal of over 24 atoms, and those with Pr, Nd or a noble gas.", "properties": {"valence offset": {"bar": "missed, with a mean error in a change of 0.92 eV, against a bar of 0.35 and 1.76 for predicting no change", "least_change_taken_as_resolved": "0.95 eV"}, "conduction offset": {"bar": "missed, with a mean error in a change of 0.70 eV, against a bar of 0.35 and 1.42 for predicting no change", "least_change_taken_as_resolved": "0.95 eV"}}}, "known_limit": "Our DFT code often warns that a k-mesh, which is shifted off Γ, lacks the crystal's symmetry. For 107 bulk crystals with that warning, the HSE06 gaps were within 0.1 eV of VASP's. Its effect on the slabs is untested.", "warnings": ["Nothing tests how far the two crystals would react in time, or whether this interface could be grown. Other faces, endings or oxygen contents can give very different values."], "caution": "Some of these results are doubtful; see the notes after them.", "substrate": {"formula": "MgAl2O4", "space_group": "Fd-3m", "lattice_lengths_A": [8.062, 8.062, 8.062], "face": "(100)", "cells_in_the_ending": 1, "outer_planes_before_relaxing": "AlO₂, Mg at 1.1 Å, Al₂O₄ at 2.1 Å (the cut goes through a plane of Al₂O₄, and leaves it partly filled, with AlO₂)", "on_the_relaxed_bare_face": "each element's outermost atom lies at a depth of 0.0 Å for O, 1.0 Å for Al and 1.2 Å for Mg", "hse06_gap_eV": 7.27, "r2scan_rvv10_gap_without_spin_orbit_coupling_eV": 6.22, "spin_orbit_coupling_included": false, "bare_ionisation_energy_eV": 8.99, "bare_electron_affinity_eV": 1.72}, "film": {"formula": "CaMg2Sb2", "space_group": "P-3m1", "lattice_lengths_A": [4.652, 4.652, 7.538], "face": "(0001)", "cells_in_the_ending": 1, "outer_planes_before_relaxing": "Mg, Sb at 0.9 Å, Ca at 2.8 Å", "on_the_relaxed_bare_face": "each element's outermost atom lies at a depth of 0.0 Å for Mg, 0.5 Å for Sb and 2.5 Å for Ca", "note": "The lattice lengths are the unstrained crystal's, and the bare levels the strained film's.", "hse06_gap_eV": 1.17, "r2scan_rvv10_gap_without_spin_orbit_coupling_eV": 1.15, "spin_orbit_coupling_included": true, "bare_ionisation_energy_eV": 4.12, "bare_electron_affinity_eV": 2.94}, "fit": "5 cells of CaMg₂Sb₂(0001) on 3 of MgAl₂O₄(100), with [1-100] along [001], in 97.5 Å² and 264 atoms; the film is strained by +4.0% and +0.1% in the plane and −1.1% along its normal", "values": {"valence_offset_eV": null, "conduction_offset_eV": null, "work_of_separation_J_per_m2": null, "shortest_distance_across_A": null, "interface_dipole_eV": null, "alignment": null}, "standard_errors": {}, "definitions": {"valence_offset_eV": "The film's valence edge less the substrate's.", "conduction_offset_eV": "The film's conduction edge less the substrate's.", "work_of_separation_J_per_m2": "The energy to part the interface into two relaxed slabs, with the film still strained.", "shortest_distance_across_A": "The shortest distance between an atom of the substrate and one of the film.", "interface_dipole_eV": "How far joining raises the film's levels against the substrate's, from where a common vacuum level puts them."}, "search": ["MgAl₂O₄ ends, before relaxing and in one cell of its face, in AlO₂, Mg at 1.1 Å, Al₂O₄ at 2.1 Å (the cut goes through a plane of Al₂O₄, and leaves it partly filled, with AlO₂)", "CaMg₂Sb₂ ends, before relaxing and in one cell of its face, in Mg, Sb at 0.9 Å, Ca at 2.8 Å"], "other_endings": [], "bonding": null, "structure": {"cell_A": [[5.7, 5.7, 0.0], [-11.401, 5.7, 0.0], [0.0, 0.0, 53.76]], "symbols": "O Al O Mg O O Al Al O O Mg O O Al Al O O Mg O O Al Al O O Mg O O Al Al O O Mg O O Al Al O O Mg O O Al Al O O Mg O O Al Al O O Mg O O Al Al O O Mg O Al O O Al O Mg O O Al Al O O Mg O O Al Al O O Mg O O Al Al O O Mg O O Al Al O O Mg O O Al Al O O Mg O O Al Al O O Mg O O Al Al O O Mg O O Al Al O O Mg O Al O O Al O Mg O O Al Al O O Mg O O Al Al O O Mg O O Al Al O O Mg O O Al Al O O Mg O O Al Al O O Mg O O Al Al O O Mg O O Al Al O O Mg O O Al Al O O Mg O Al O Mg Sb Ca Sb Mg Mg Sb Ca Sb Mg Mg Sb Ca Sb Mg Mg Sb Ca Sb Mg Mg Sb Ca Sb Mg Mg Sb Ca Sb Mg Mg Sb Ca Sb Mg Mg Sb Ca Sb Mg Mg Sb Ca Sb Mg Mg Sb Ca Sb Mg Mg Sb Ca Sb Mg Mg Sb Ca Sb Mg Mg Sb Ca Sb Mg Mg Sb Ca Sb Mg Mg Sb Ca Sb Mg", "substrate_atoms": 189, "positions_from_the_learned_potential_A": [[-4.42, 8.9, 6.82], [-5.74, 9.64, 7.46], [-7.31, 4.57, 7.37], [-2.95, 8.8, 7.99], [-5.79, 6.82, 9.07], [-5.61, 10.07, 9.2], [-1.52, 5.61, 9.1], [-4.35, 5.75, 9.43], [-8.69, 4.44, 9.44], [-2.92, 6.97, 9.17], [-5.69, 8.4, 10.24], [-4.14, 5.78, 11.23], [-1.61, 5.71, 11.11], [-2.83, 7.15, 11.26], [-2.87, 9.98, 11.28], [-1.58, 8.55, 11.36], [-4.13, 8.54, 11.38], [-0.06, 5.7, 12.28], [-2.85, 9.82, 13.17], [-2.85, 7.28, 13.17], [-4.28, 8.55, 13.28], [-1.43, 8.55, 13.28], [-5.7, 7.28, 13.39], [-5.7, 4.12, 13.39], [-2.85, 5.7, 14.29], [-1.27, 8.55, 15.19], [-4.43, 8.55, 15.19], [-5.7, 9.98, 15.3], [-5.7, 7.13, 15.3], [-4.43, 5.7, 15.4], [-1.27, 5.7, 15.4], [-2.85, 8.55, 16.3], [-0.0, 6.97, 17.2], [-5.7, 4.43, 17.2], [-1.43, 5.7, 17.31], [-4.28, 5.7, 17.31], [-8.55, 4.43, 17.42], [-2.85, 6.97, 17.42], [-0.0, 8.55, 18.32], [-4.12, 5.7, 19.22], [-1.58, 5.7, 19.22], [-2.85, 7.13, 19.33], [-8.55, 4.28, 19.33], [-1.58, 8.55, 19.44], [-4.12, 8.55, 19.44], [-5.7, 5.72, 20.3], [-2.85, 9.82, 21.27], [-2.86, 7.27, 21.28], [-4.28, 8.56, 21.39], [-1.46, 8.56, 21.31], [-5.69, 7.26, 21.48], [-5.71, 9.76, 21.51], [-2.8, 5.68, 22.46], [-1.27, 8.54, 23.3], [-4.48, 8.49, 23.4], [-5.83, 10.0, 23.51], [-5.75, 7.08, 23.31], [-4.44, 5.61, 23.7], [-1.12, 5.63, 23.4], [-2.85, 8.48, 24.52], [-5.74, 10.42, 25.33], [-3.65, 5.43, 25.39], [-2.72, 6.87, 25.43], [1.28, 3.2, 6.82], [-0.04, 3.94, 7.46], [4.09, 4.57, 7.37], [2.75, 3.1, 7.99], [-0.09, 1.12, 9.07], [0.09, 4.37, 9.2], [-7.22, 5.61, 9.1], [-10.05, 5.75, 9.43], [2.71, 4.44, 9.44], [-8.62, 6.97, 9.17], [0.01, 2.7, 10.24], [-9.84, 5.78, 11.23], [-7.32, 5.71, 11.11], [-8.53, 7.15, 11.26], [2.83, 4.28, 11.28], [-7.28, 8.55, 11.36], [1.57, 2.84, 11.38], [-5.76, 5.7, 12.28], [2.85, 4.12, 13.17], [-8.55, 7.28, 13.17], [1.43, 2.85, 13.28], [-7.13, 8.55, 13.28], [0.0, 1.58, 13.39], [-5.7, 9.82, 13.39], [-8.55, 5.7, 14.29], [-6.97, 8.55, 15.19], [1.27, 2.85, 15.19], [0.0, 4.28, 15.3], [0.0, 1.43, 15.3], [-10.13, 5.7, 15.4], [-6.97, 5.7, 15.4], [-8.55, 8.55, 16.3], [-5.7, 6.97, 17.2], [-5.7, 10.13, 17.2], [-7.13, 5.7, 17.31], [-9.98, 5.7, 17.31], [2.85, 4.43, 17.42], [-8.55, 6.97, 17.42], [-5.7, 8.55, 18.32], [-9.82, 5.7, 19.22], [-7.28, 5.7, 19.22], [-8.55, 7.13, 19.33], [2.85, 4.28, 19.33], [-7.28, 8.55, 19.44], [1.58, 2.85, 19.44], [-5.7, 11.31, 20.32], [2.86, 4.11, 21.24], [-8.51, 7.26, 21.22], [1.45, 2.84, 21.3], [-7.14, 8.55, 21.36], [0.02, 1.58, 21.29], [0.05, 4.11, 21.47], [-8.48, 5.72, 22.41], [-7.03, 8.51, 23.41], [1.32, 2.71, 23.15], [0.06, 4.2, 23.44], [0.04, 1.32, 23.08], [-10.11, 5.66, 23.47], [-6.86, 5.65, 23.48], [2.65, 2.81, 24.62], [0.9, 4.08, 25.2], [-9.83, 5.46, 25.34], [-8.83, 6.83, 25.52], [-4.42, 3.2, 6.82], [-5.74, 3.94, 7.46], [-1.61, 4.57, 7.37], [-2.95, 3.1, 7.99], [-0.09, 6.82, 9.07], [-5.61, 4.37, 9.2], [4.18, 5.61, 9.1], [1.35, 5.75, 9.43], [-2.99, 4.44, 9.44], [2.79, 6.97, 9.17], [0.01, 8.4, 10.24], [1.56, 5.78, 11.23], [4.09, 5.71, 11.11], [-2.83, 1.45, 11.26], [-2.87, 4.28, 11.28], [-1.58, 2.85, 11.36], [-4.13, 2.84, 11.38], [5.64, 5.7, 12.28], [-2.85, 4.12, 13.17], [-2.85, 1.58, 13.17], [-4.28, 2.85, 13.28], [-1.43, 2.85, 13.28], [0.0, 7.28, 13.39], [-0.0, 4.12, 13.39], [2.85, 5.7, 14.29], [-1.27, 2.85, 15.19], [-4.43, 2.85, 15.19], [-5.7, 4.28, 15.3], [0.0, 7.13, 15.3], [1.27, 5.7, 15.4], [4.43, 5.7, 15.4], [-2.85, 2.85, 16.3], [-0.0, 1.27, 17.2], [-0.0, 4.43, 17.2], [4.28, 5.7, 17.31], [1.43, 5.7, 17.31], [-2.85, 4.43, 17.42], [2.85, 6.97, 17.42], [-0.0, 2.85, 18.32], [1.58, 5.7, 19.22], [4.12, 5.7, 19.22], [-2.85, 1.43, 19.33], [-2.85, 4.28, 19.33], [-1.58, 2.85, 19.44], [-4.12, 2.85, 19.44], [-0.01, 5.66, 20.31], [-2.85, 4.13, 21.26], [-2.86, 1.6, 21.25], [-4.26, 2.86, 21.31], [-1.4, 2.87, 21.31], [-0.02, 7.3, 21.35], [-5.7, 4.12, 21.4], [2.84, 5.69, 22.33], [-1.17, 2.77, 23.25], [-4.49, 2.83, 23.23], [-5.71, 4.27, 23.23], [-0.07, 7.07, 23.15], [1.29, 5.9, 23.55], [4.49, 5.75, 23.25], [-2.8, 2.45, 24.23], [-3.01, 3.84, 25.49], [1.38, 5.78, 25.4], [2.85, 6.7, 25.6], [-7.92, 8.87, 46.94], [-7.14, 6.23, 46.4], [-5.26, 8.11, 44.47], [-7.92, 8.87, 42.68], [-7.14, 6.23, 41.79], [-7.93, 8.86, 39.79], [-7.15, 6.22, 38.89], [-5.25, 8.12, 37.06], [-7.92, 8.87, 35.23], [-7.14, 6.23, 34.33], [-7.93, 8.86, 32.33], [-7.14, 6.22, 31.42], [-5.37, 8.25, 29.45], [-8.03, 9.07, 27.87], [-7.45, 6.5, 26.91], [0.06, 6.59, 46.94], [0.84, 3.95, 46.4], [2.73, 5.83, 44.47], [0.06, 6.59, 42.68], [0.84, 3.95, 41.79], [0.05, 6.58, 39.79], [0.83, 3.94, 38.89], [2.73, 5.84, 37.06], [0.06, 6.59, 35.23], [0.84, 3.95, 34.33], [0.05, 6.58, 32.33], [0.83, 3.95, 31.52], [2.71, 5.77, 29.76], [0.2, 6.51, 27.74], [0.67, 3.65, 27.13], [-1.08, 2.03, 46.94], [-6.0, 10.79, 46.4], [-9.82, 6.97, 44.47], [-1.08, 2.03, 42.68], [-6.0, 10.79, 41.79], [-1.09, 2.02, 39.79], [-6.01, 10.78, 38.89], [-9.81, 6.98, 37.06], [-1.08, 2.03, 35.23], [-6.0, 10.79, 34.33], [-1.09, 2.02, 32.33], [-5.98, 10.77, 31.49], [-9.76, 6.96, 29.67], [-1.01, 1.96, 28.34], [4.33, 5.61, 26.43], [-3.36, 10.01, 46.94], [-2.58, 7.37, 46.4], [-6.4, 3.55, 44.47], [-3.36, 10.01, 42.68], [-2.58, 7.37, 41.79], [-3.37, 10.0, 39.79], [-2.59, 7.36, 38.89], [-6.39, 3.56, 37.06], [-3.36, 10.01, 35.23], [-2.58, 7.37, 34.33], [-3.37, 10.0, 32.33], [-2.59, 7.38, 31.38], [-6.33, 3.55, 29.55], [-3.21, 9.87, 27.53], [-2.49, 7.21, 27.32], [-4.5, 5.45, 46.94], [-3.72, 2.81, 46.4], [-1.84, 4.69, 44.47], [-4.5, 5.45, 42.68], [-3.72, 2.81, 41.79], [-4.51, 5.44, 39.79], [-3.73, 2.8, 38.89], [-1.83, 4.7, 37.06], [-4.5, 5.45, 35.23], [-3.72, 2.81, 34.33], [-4.51, 5.44, 32.33], [-3.75, 2.81, 31.48], [-1.83, 4.66, 29.71], [-4.75, 5.55, 27.82], [-3.33, 2.64, 26.98]], "relaxed_positions_A": [[-4.42, 8.9, 6.82], [-5.74, 9.64, 7.46], [-7.31, 4.57, 7.37], [-2.95, 8.8, 7.99], [-5.79, 6.82, 9.07], [-5.61, 10.07, 9.2], [-1.52, 5.61, 9.1], [-4.35, 5.75, 9.43], [-8.69, 4.44, 9.44], [-2.92, 6.97, 9.17], [-5.69, 8.4, 10.24], [-4.14, 5.78, 11.23], [-1.61, 5.71, 11.11], [-2.83, 7.15, 11.26], [-2.87, 9.98, 11.28], [-1.58, 8.55, 11.36], [-4.13, 8.54, 11.38], [-0.06, 5.7, 12.28], [-2.85, 9.82, 13.17], [-2.85, 7.28, 13.17], [-4.28, 8.55, 13.28], [-1.43, 8.55, 13.28], [-5.7, 7.28, 13.39], [-5.7, 4.12, 13.39], [-2.85, 5.7, 14.29], [-1.27, 8.55, 15.19], [-4.43, 8.55, 15.19], [-5.7, 9.98, 15.3], [-5.7, 7.13, 15.3], [-4.43, 5.7, 15.4], [-1.27, 5.7, 15.4], [-2.85, 8.55, 16.3], [0.0, 6.97, 17.2], [-5.7, 4.43, 17.2], [-1.43, 5.7, 17.31], [-4.28, 5.7, 17.31], [-8.55, 4.43, 17.42], [-2.85, 6.97, 17.42], [0.0, 8.55, 18.32], [-4.12, 5.7, 19.22], [-1.58, 5.7, 19.22], [-2.85, 7.13, 19.33], [-8.55, 4.28, 19.33], [-1.58, 8.55, 19.44], [-4.12, 8.55, 19.44], [-5.7, 5.72, 20.32], [-2.85, 9.83, 21.27], [-2.86, 7.27, 21.28], [-4.28, 8.56, 21.41], [-1.46, 8.56, 21.32], [-5.69, 7.26, 21.49], [-5.7, 9.76, 21.5], [-2.8, 5.68, 22.48], [-1.27, 8.55, 23.3], [-4.47, 8.49, 23.39], [-5.83, 10.0, 23.52], [-5.74, 7.08, 23.32], [-4.43, 5.61, 23.7], [-1.12, 5.63, 23.4], [-2.85, 8.49, 24.55], [-5.75, 10.41, 25.33], [-3.66, 5.43, 25.4], [-2.73, 6.87, 25.45], [1.28, 3.2, 6.82], [-0.04, 3.94, 7.46], [4.09, 4.57, 7.37], [2.75, 3.1, 7.99], [-0.09, 1.12, 9.07], [0.09, 4.37, 9.2], [-7.22, 5.61, 9.1], [-10.05, 5.75, 9.43], [2.71, 4.44, 9.44], [-8.62, 6.97, 9.17], [0.01, 2.7, 10.24], [-9.84, 5.78, 11.23], [-7.32, 5.71, 11.11], [-8.53, 7.15, 11.26], [2.83, 4.28, 11.28], [-7.28, 8.55, 11.36], [1.57, 2.84, 11.38], [-5.76, 5.7, 12.28], [2.85, 4.12, 13.17], [-8.55, 7.28, 13.17], [1.43, 2.85, 13.28], [-7.13, 8.55, 13.28], [0.0, 1.58, 13.39], [-5.7, 9.82, 13.39], [-8.55, 5.7, 14.29], [-6.97, 8.55, 15.19], [1.27, 2.85, 15.19], [0.0, 4.28, 15.3], [0.0, 1.43, 15.3], [-10.13, 5.7, 15.4], [-6.97, 5.7, 15.4], [-8.55, 8.55, 16.3], [-5.7, 6.97, 17.2], [-5.7, 10.13, 17.2], [-7.13, 5.7, 17.31], [-9.98, 5.7, 17.31], [2.85, 4.43, 17.42], [-8.55, 6.97, 17.42], [-5.7, 8.55, 18.32], [-9.82, 5.7, 19.22], [-7.28, 5.7, 19.22], [-8.55, 7.13, 19.33], [2.85, 4.28, 19.33], [-7.28, 8.55, 19.44], [1.58, 2.85, 19.44], [-5.71, 11.31, 20.34], [2.86, 4.11, 21.23], [-8.51, 7.26, 21.22], [1.45, 2.84, 21.32], [-7.14, 8.55, 21.38], [0.02, 1.58, 21.3], [0.05, 4.1, 21.46], [-8.49, 5.73, 22.44], [-7.03, 8.51, 23.39], [1.32, 2.71, 23.17], [0.06, 4.2, 23.46], [0.04, 1.32, 23.1], [-10.12, 5.65, 23.49], [-6.85, 5.65, 23.47], [2.64, 2.8, 24.66], [0.87, 4.08, 25.22], [-9.86, 5.46, 25.38], [-8.81, 6.81, 25.52], [-4.42, 3.2, 6.82], [-5.74, 3.94, 7.46], [-1.61, 4.57, 7.37], [-2.95, 3.1, 7.99], [-0.09, 6.82, 9.07], [-5.61, 4.37, 9.2], [4.18, 5.61, 9.1], [1.35, 5.75, 9.43], [-2.99, 4.44, 9.44], [2.79, 6.97, 9.17], [0.01, 8.4, 10.24], [1.56, 5.78, 11.23], [4.09, 5.71, 11.11], [-2.83, 1.45, 11.26], [-2.87, 4.28, 11.28], [-1.58, 2.85, 11.36], [-4.13, 2.84, 11.38], [5.64, 5.7, 12.28], [-2.85, 4.12, 13.17], [-2.85, 1.58, 13.17], [-4.28, 2.85, 13.28], [-1.43, 2.85, 13.28], [0.0, 7.28, 13.39], [0.0, 4.12, 13.39], [2.85, 5.7, 14.29], [-1.27, 2.85, 15.19], [-4.43, 2.85, 15.19], [-5.7, 4.28, 15.3], [0.0, 7.13, 15.3], [1.27, 5.7, 15.4], [4.43, 5.7, 15.4], [-2.85, 2.85, 16.3], [0.0, 1.27, 17.2], [0.0, 4.43, 17.2], [4.28, 5.7, 17.31], [1.43, 5.7, 17.31], [-2.85, 4.43, 17.42], [2.85, 6.97, 17.42], [0.0, 2.85, 18.32], [1.58, 5.7, 19.22], [4.12, 5.7, 19.22], [-2.85, 1.43, 19.33], [-2.85, 4.28, 19.33], [-1.58, 2.85, 19.44], [-4.12, 2.85, 19.44], [-0.01, 5.66, 20.33], [-2.85, 4.13, 21.26], [-2.86, 1.59, 21.24], [-4.26, 2.85, 21.32], [-1.4, 2.87, 21.33], [-0.03, 7.3, 21.36], [-5.69, 4.12, 21.41], [2.84, 5.69, 22.35], [-1.18, 2.77, 23.26], [-4.49, 2.82, 23.24], [-5.7, 4.27, 23.25], [-0.08, 7.07, 23.17], [1.28, 5.88, 23.55], [4.49, 5.75, 23.24], [-2.8, 2.45, 24.28], [-3.05, 3.84, 25.51], [1.35, 5.79, 25.41], [2.82, 6.68, 25.61], [-7.94, 8.87, 47.02], [-7.16, 6.22, 46.48], [-5.27, 8.1, 44.55], [-7.93, 8.86, 42.76], [-7.15, 6.22, 41.87], [-7.94, 8.86, 39.87], [-7.16, 6.22, 38.97], [-5.27, 8.11, 37.14], [-7.93, 8.86, 35.31], [-7.15, 6.22, 34.41], [-7.94, 8.86, 32.41], [-7.15, 6.22, 31.49], [-5.39, 8.25, 29.54], [-8.04, 9.06, 27.89], [-7.46, 6.49, 26.93], [0.04, 6.58, 47.02], [0.83, 3.94, 46.48], [2.71, 5.82, 44.55], [0.05, 6.58, 42.76], [0.83, 3.94, 41.87], [0.04, 6.58, 39.87], [0.82, 3.94, 38.97], [2.71, 5.83, 37.14], [0.05, 6.58, 35.31], [0.83, 3.94, 34.41], [0.04, 6.58, 32.41], [0.81, 3.94, 31.56], [2.71, 5.79, 29.81], [0.17, 6.55, 27.73], [0.65, 3.67, 27.16], [-1.1, 2.02, 47.02], [-6.02, 10.78, 46.48], [-9.83, 6.96, 44.55], [-1.09, 2.02, 42.76], [-6.01, 10.78, 41.87], [-1.1, 2.02, 39.87], [-6.02, 10.78, 38.97], [-9.83, 6.97, 37.14], [-1.09, 2.02, 35.31], [-6.01, 10.78, 34.41], [-1.1, 2.02, 32.41], [-6.0, 10.77, 31.55], [-9.78, 6.96, 29.74], [-1.02, 1.95, 28.32], [4.3, 5.58, 26.44], [-3.38, 10.01, 47.02], [-2.59, 7.36, 46.48], [-6.41, 3.54, 44.55], [-3.37, 10.0, 42.76], [-2.59, 7.36, 41.87], [-3.38, 10.0, 39.87], [-2.6, 7.36, 38.97], [-6.41, 3.55, 37.14], [-3.37, 10.0, 35.31], [-2.59, 7.36, 34.41], [-3.38, 10.0, 32.41], [-2.61, 7.37, 31.43], [-6.37, 3.57, 29.62], [-3.24, 9.88, 27.58], [-2.54, 7.21, 27.34], [-4.52, 5.44, 47.02], [-3.73, 2.8, 46.48], [-1.85, 4.68, 44.55], [-4.51, 5.44, 42.76], [-3.73, 2.8, 41.87], [-4.52, 5.44, 39.87], [-3.74, 2.8, 38.97], [-1.85, 4.69, 37.14], [-4.51, 5.44, 35.31], [-3.73, 2.8, 34.41], [-4.52, 5.44, 32.41], [-3.76, 2.81, 31.53], [-1.84, 4.65, 29.77], [-4.8, 5.54, 27.82], [-3.36, 2.66, 27.02]], "largest_force_eV_per_A": 0.046}, "notes_on_the_results": {"warnings": ["MgAl₂O₄'s bare levels, and so the dipole, are those of its partly filled plane, and may be far from a real surface's. So may the line-up, where the crystals hardly bond.", "The joined cell has rearranged, moving an atom of O in MgAl₂O₄ by 2.7 Å and an atom of Mg in CaMg₂Sb₂ by 1.3 Å, and another search could end elsewhere.", "Alone, the slab of MgAl₂O₄ has rearranged, moving an atom of O by 2.8 Å. Its bare levels are that slab's, and the work is measured against it.", "The method joins the film to the table's slab again only where under 0.5 J/m² of work is left, so this joined cell is the search's own, and may not be the lowest. A lower one would have a higher work, and could have another line-up and dipole.", "The comparison with measurements had each search's own bare slabs and joined cell, so it doesn't test a work that is found this way."], "why_null": "Values of valence_offset_eV, conduction_offset_eV, work_of_separation_J_per_m2, shortest_distance_across_A, interface_dipole_eV, alignment and bonding that aren't known to be sound are left out."}, "run_times": ["structure search with the learned potential PET-MAD and D3 (264 atoms): 826 s on 16 vCPUs (AMD EPYC).", "r²SCAN+rVV10 potentials and edges of a bulk crystal in our DFT code, 2 runs (5 to 14 atoms): 4 to 6 s each on 16 vCPUs (AMD EPYC, Intel Xeon).", "HSE06 band edges of a bulk crystal in our DFT code, 2 runs (5 to 14 atoms): 7 to 11 s each on 16 vCPUs (AMD EPYC, Intel Xeon).", "r²SCAN+rVV10 relaxation of a slab in our DFT code, 3 runs (75 to 264 atoms): 48 to 2,500 s each on 16 vCPUs (Intel Xeon).", "r²SCAN+rVV10 single point of a slab in our DFT code, 3 runs (75 to 264 atoms): 105 to 652 s each on 16 vCPUs (AMD EPYC, Intel Xeon).", "r²SCAN+rVV10 single point of the table's slab in our DFT code (189 atoms): 89 s on 16 vCPUs (Intel Xeon).", "HSE06 band edges of MgAl₂O₄, at listed points and over the zone, in our DFT code (14 atoms): 17 s on 16 vCPUs (AMD EPYC).", "HSE06 band edges of CaMg₂Sb₂, at listed points and over the zone, in our DFT code (5 atoms): 18 s on 16 vCPUs (AMD EPYC)."]}